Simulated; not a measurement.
{"series": "Adsorption of the hydrides of Si, P, S and Cl on Ge(111), with one H on each top Ge atom", "what_changes": "the element", "about": "These values are gathered from the members' own records, and the series may have further members that aren't given here. A pair of members is compared in the methods that have both. The methods disagree on it if two put it in opposite orders, each by more than any stated margin, and it's otherwise too close to tell if one is within that margin. Signs are counted likewise. A percentage is null where the mean size is within the margin. Agreement between methods doesn't show that they're right.", "quantities": [{"quantity": "adsorption energy, in eV", "methods_and_checks": ["Plane-wave PAW DFT, with one adsorbate in a periodic slab's cell. A learned potential proposed the poses, r²SCAN+rVV10 relaxed the best, and the other functionals took its lowest structure, which they relaxed again on metals and left as it was elsewhere, so another form may be lower in them. Each value is for the lowest structure found in which the adsorbate stays whole, counted from the clean slab and the free adsorbate, and is negative for binding. A member that reacted in every start, or in effect in its lowest structure, is missing. Reactions weren't searched for and no barrier was calculated, so a member with no remark on a lower product may be only metastable too. Members can also differ in their cell, as each one's coverage shows, and unlike surfaces in their slab's thickness and in how fully they're ended."], "members": [{"member": "SiH4", "note": "0.8 per nm²; no bond to the surface; its class is unchecked against measurements", "r²SCAN+rVV10": -0.13, "rev-vdW-DF2": -0.13, "RPBE-D3": -0.14, "HSE06-D3": -0.23, "ωB97M-V": -0.19}, {"member": "PH3", "note": "0.8 per nm²; no bond to the surface; its class is unchecked against measurements", "r²SCAN+rVV10": -0.13, "rev-vdW-DF2": -0.13, "RPBE-D3": -0.14, "HSE06-D3": -0.22, "ωB97M-V": -0.17}, {"member": "H2S", "note": "0.8 per nm²; no bond to the surface; its class is unchecked against measurements", "r²SCAN+rVV10": -0.12, "rev-vdW-DF2": -0.12, "RPBE-D3": -0.15, "HSE06-D3": -0.19, "ωB97M-V": -0.14}, {"member": "HCl", "note": "0.8 per nm²; no bond to the surface; its class is unchecked against measurements", "r²SCAN+rVV10": -0.13, "rev-vdW-DF2": -0.13, "RPBE-D3": -0.15, "HSE06-D3": -0.18, "ωB97M-V": -0.13}], "agreement": {"margin": 0.05, "all methods": {"on_each_member's_sign": {"agree": 4, "disagree": 0}, "on_each_pair's_order": {"agree": 0, "disagree": 0, "too_close_to_tell": 6}}, "rev-vdW-DF2 against r²SCAN+rVV10": {"on_each_member's_sign": {"agree": 4, "disagree": 0}, "on_each_pair's_order": {"agree": 0, "disagree": 0, "too_close_to_tell": 6}, "mean_difference": 0.0, "mean_absolute_difference_as_percent_of_the_mean_size": 0.0, "mean_absolute_difference_in_changes_between_members_as_percent_of_their_mean_size": null}, "RPBE-D3 against r²SCAN+rVV10": {"on_each_member's_sign": {"agree": 4, "disagree": 0}, "on_each_pair's_order": {"agree": 0, "disagree": 0, "too_close_to_tell": 6}, "mean_difference": -0.0175, "mean_absolute_difference_as_percent_of_the_mean_size": 13.7, "mean_absolute_difference_in_changes_between_members_as_percent_of_their_mean_size": null}, "HSE06-D3 against r²SCAN+rVV10": {"on_each_member's_sign": {"agree": 4, "disagree": 0}, "on_each_pair's_order": {"agree": 0, "disagree": 0, "too_close_to_tell": 6}, "mean_difference": -0.0775, "mean_absolute_difference_as_percent_of_the_mean_size": 60.8, "mean_absolute_difference_in_changes_between_members_as_percent_of_their_mean_size": null}, "ωB97M-V against r²SCAN+rVV10": {"on_each_member's_sign": {"agree": 4, "disagree": 0}, "on_each_pair's_order": {"agree": 0, "disagree": 0, "too_close_to_tell": 6}, "mean_difference": -0.03, "mean_absolute_difference_as_percent_of_the_mean_size": 23.5, "mean_absolute_difference_in_changes_between_members_as_percent_of_their_mean_size": null}}}]}